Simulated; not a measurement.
{"reaction": "RhF6 + SiH3N(CH3)2 → Rh(N(CH3)2)F5 + SiH3F", "what": "Exchange of ligands in the gas: F on Rh changes places with N(CH3)2 on the Si of SiH3N(CH3)2.", "about": "One reaction of two uncharged molecules in the gas. The first is a precursor for atomic layer or chemical vapour deposition, a fragment of one or the product of its earlier exchanges, and the other a co-reactant, etchant, by-product or radical that it may meet. Such reactions run where doses overlap, and are only analogues of those on a surface. The reaction was listed by rule, so the same pair may react faster in another way, and its molecules may never have been made. Each is taken as a monomer, though some, such as BH3 and many of Al's, dimerise. Formulas show which atoms are joined, and no multiple bonds.", "method": {"program": "PySCF 2.15.1, in Gaussian basis sets with density fitting. Elements beyond Kr have scalar-relativistic core potentials, and lighter ones no relativity.", "search": "The learned potential OrbMol-v2 searched each molecule's shapes, conformers and spins. It sought the path from random guesses with the bonds half made, and by drawing the free molecules together, and followed each saddle down on both sides. Isomers of one complex are taken to interconvert freely.", "structures": "The lowest few forms of each molecule and the lowest path's saddles were relaxed in ωB97X-D3(BJ), in def2-TZVP with def2-SVP on C and H. So were that path's intermediates, and the reactants' complex and the deepest one where the potential binds them by over 34 kJ/mol, in one whole spin. That functional also gave the harmonic vibrations (by finite differences), the dipoles, the Mayer bond orders and the Hirshfeld charges, whose free atoms are spherical, spin-restricted Hartree–Fock ones.", "energies": "Single points on those structures in def2-TZVPD, with no counterpoise correction. ωB97M-V is the main method, and each molecule has the spin that is lowest in it. Open shells are unrestricted, and so is a singlet saddle, pair's complex or molecule with a partly filled d shell, where ωB97X-D3(BJ) finds that lower. Those states were tested for stability only in that functional, from which the others start. The d⁰ molecules of Cr, Ru and Os were tested too, unless a doubt says otherwise, but are taken as open shells only where all four functionals prefer that by 8 kJ/mol or more, since exact exchange favours it. Other singlet molecules are restricted and untested. r²SCAN has no exact exchange, and usually puts barriers too low. Spin–orbit coupling is left out, but for the levels of free O, OH and halogen atoms, which are from separate first-order PBE0 runs in our DFT code.", "thermal_terms": "Ideal gases at 1 bar, of rigid rotors with unscaled harmonic vibrations, each in one conformer. The entropy of modes under about 100 cm⁻¹ is damped by Grimme's formula. All the methods share these terms.", "rates": "Transition-state theory from the free reactants over each saddle, with Eckart's tunnelling. That is in series with their meeting, as hard spheres 5 Å across, and with the products' parting, by detailed balance with such a meeting (or for a single product, with its falling apart at kT/h). They're forward rates, in the limit of high pressure, with any complex in a steady state. An error of 10 kJ/mol changes one eightfold at 300 °C. The shared entropies' error can be tenfold too, and isn't in the spread."}, "known_errors": ["Against measurements on small molecules, ωB97M-V missed three of our five marks. Its reaction enthalpies are off by 7 kJ/mol on average (8%) in 27 cases with no transition metal, which passed, and by 20 (24%) in 14 with one, which missed. Its 16 rates of abstraction are off threefold on average, which passed. Its 12 other rates are off twentyfold, and their changes between like cases by 106%, which missed. The worst are its only two of transition metals: Ti(NMe2)4 with NH3 is ten million times too slow, for no known reason, and Fe(CO)4 with H2, which changes spin, 20,000 times too fast. Its 20 activation energies are off by 7 kJ/mol (42%), which missed. In that order CCSD(T), which lacks that Ti case, is off by 6%, 16%, elevenfold, eightfold and 21%. Four more cases have no calculated rate. Nearly all the rates are of silanes and germanes, and none is of Mo, W, Ru, Rh or Ir, nor of an exchange between centres, a silylation, an addition to an oxo or a transfer of O.", "In 47 random cases with a rate, most of them small, a separate search from other random starts gave one over ten times higher in 1 (2%), by 300,000 times, and over ten times lower in 2.", "DFT refines only the potential's lowest saddle for a stage, unless that fails. "], "molecules": {"RhF6": {"spin": "quartet", "reacting_bonds": ["Rh–F 1.81 Å, order 0.90"], "charges_e": ["Rh +1.05"], "dipole_D": 0.0, "symmetry_number": 24}, "SiH3N(CH3)2": {"spin": "singlet", "reacting_bonds": ["Si–N 1.72 Å, order 1.11"], "charges_e": ["Si +0.34"], "dipole_D": 1.06, "symmetry_number": 1}, "Rh(N(CH3)2)F5": {"spin": "doublet", "other_spins_over_it_kJ_mol": {"quartet": {"ωB97M-V": 20.3, "PW6B95-D3(BJ)": 23.3, "PBE0-D3(BJ)": 21.8, "r²SCAN-D4": 23.0}}, "reacting_bonds": ["Rh–N 1.96 Å, order 0.70"], "charges_e": ["Rh +0.86"], "dipole_D": 8.99, "symmetry_number": 2}, "SiH3F": {"spin": "singlet", "reacting_bonds": ["Si–F 1.61 Å, order 1.06"], "charges_e": ["Si +0.43"], "dipole_D": 1.32, "symmetry_number": 3}}, "reaction_enthalpy_at_298_K_kJ_mol": {"ωB97M-V": -376.7, "PW6B95-D3(BJ)": -363.1, "PBE0-D3(BJ)": -342.7, "r²SCAN-D4": -297.1, "range": "79.6 kJ/mol, 23% of their mean size", "signs": "agree"}, "of_which_zero_point_kJ_mol": -5.2, "reaction_entropy_at_298_K_J_mol_K": 0.0, "ωB97M-V_reaction_free_energy_at_1_bar_kJ_mol": {"100 °C": -376.4, "200 °C": -376.1, "300 °C": -375.8, "400 °C": -375.4}, "paths": [{"whole_spin": "doublet", "tries": 240, "path": "None was found, which doesn't show that the reaction is slow."}, {"whole_spin": "quartet", "tries": 176, "path": "The lowest found. A lower one may exist.", "stages": [{"saddle_between": "the reactants' complex and the products' complex, by descents in DFT", "imaginary_mode_cm-1": "172i", "enthalpy_over_the_free_reactants_at_298_K_kJ_mol": {"ωB97M-V": -199.4, "PW6B95-D3(BJ)": -183.5, "PBE0-D3(BJ)": -155.1, "r²SCAN-D4": -116.0, "range": "83.4 kJ/mol, 51% of their mean size", "signs": "agree"}, "of_which_zero_point_kJ_mol": -3.8, "entropy_at_298_K_J_mol_K": -135.3, "parting": ["Rh–F 2.42 Å, order 0.18", "Si–N 2.73 Å, order 0.09"], "forming": ["Rh–N 2.89 Å, order 0.13", "Si–F 1.64 Å, order 0.88"], "charge_on_the_first_reactants_atoms_e": -0.31, "spin_on_them": 2.01, "structure_Å": "Rh 0.00 0.00 0.00; F 0.35 -0.28 -1.76; F 1.74 -0.17 0.43; F -2.38 -0.40 0.08; F 0.30 1.83 -0.21; F -0.23 -1.83 0.20; F -0.50 0.29 1.71; C -2.46 2.57 -1.01; H -1.74 3.40 -0.90; H -3.32 2.95 -1.60; H -2.81 2.26 -0.01; N -1.84 1.46 -1.69; C -1.31 1.78 -2.98; H -0.35 2.32 -2.84; H -1.98 2.44 -3.56; H -1.09 0.86 -3.55; Si -3.18 -0.89 -1.27; H -3.89 -2.10 -0.81; H -2.22 -1.23 -2.33; H -4.16 0.14 -1.65"}], "lowest_complexes_found": [{"what": "the products' complex", "enthalpy_over_the_free_reactants_at_298_K_kJ_mol": {"ωB97M-V": -380.3, "PW6B95-D3(BJ)": -364.1, "PBE0-D3(BJ)": -341.1, "r²SCAN-D4": -297.1, "range": "83.2 kJ/mol, 24% of their mean size", "signs": "agree"}, "entropy_at_298_K_J_mol_K": -124.0, "parting": ["Rh–F 3.72 Å, order 0.00", "Si–N 4.09 Å, order 0.00"], "forming": ["Rh–N 2.02 Å, order 0.60", "Si–F 1.62 Å, order 0.98"], "charge_on_the_first_reactants_atoms_e": -0.51, "spin_on_them": 2.03}, {"what": "the reactants' complex", "enthalpy_over_the_free_reactants_at_298_K_kJ_mol": {"ωB97M-V": -270.5, "PW6B95-D3(BJ)": -251.7, "PBE0-D3(BJ)": -229.4, "r²SCAN-D4": -182.0, "range": "88.5 kJ/mol, 38% of their mean size", "signs": "agree"}, "entropy_at_298_K_J_mol_K": -140.5, "parting": ["Rh–F 1.94 Å, order 0.52", "Si–N 1.83 Å, order 0.79"], "forming": ["Rh–N 3.61 Å, order 0.00", "Si–F 2.28 Å, order 0.21"], "charge_on_the_first_reactants_atoms_e": -0.6, "spin_on_them": 2.02}]}], "rates": {"whole_spin": "quartet", "caution": "Some of these results are doubtful; see the notes after them.", "°C": [100, 200, 300, 400], "log10_rate_constant_cm3_per_molecule_and_s": {"ωB97M-V": [-9.5, -9.5, -9.4, -9.4], "PW6B95-D3(BJ)": [-9.5, -9.5, -9.4, -9.4], "PBE0-D3(BJ)": [-9.5, -9.5, -9.4, -9.4], "r²SCAN-D4": [-9.5, -9.5, -9.4, -9.4], "range": [0.0, 0.0, 0.0, 0.0]}, "ωB97M-V_log10_chance_per_collision": [0.0, 0.0, 0.0, 0.0], "ωB97M-V_limited_at_300_°C_by": "the reactants' meeting, so this is only a ceiling, and the need to line up can make the real rate far lower", "ωB97M-V_tunnelling_factor_at_the_highest_saddle": [1.0, 1.0, 1.0, 1.0], "notes_on_the_results": {"caution": ["The doublet path has no rate, and may lie lower."]}}, "doubts": ["Some of these results are doubtful; see the notes after them."], "notes_on_the_results": {"doubts": ["Rh(N(CH3)2)F5 mixes spins (⟨S²⟩ is 1.52 in ωB97M-V, for 0.75), so one determinant describes it poorly, and nothing was projected out.", "The rate is the quartet path's, which the products in their lowest spins can reach only by a change of spin. That crossing wasn't calculated, and can make it far slower, unless they can first form in that spin at little cost.", "Its highest saddle lies below the free reactants in electronic energy, where transition-state theory overstates the rate. No barrier was sought on the way into the complex before it.", "The doublet path has no rate, and may lie lower."]}, "run_times": ["search over shapes, conformers and spins, with the learned potential OrbMol-v2, 4 runs (5 to 15 atoms): 13 to 112 s each on 4 vCPUs (AMD EPYC, Intel Xeon).", "ωB97X-D3(BJ) relaxations and vibrations, and single points in four functionals, in PySCF (7 atoms): 8,030 s on 16 vCPUs (AMD EPYC).", "ωB97X-D3(BJ) relaxations and vibrations, and single points in four functionals, in PySCF, 2 runs (5 to 13 atoms): 30 to 245 s each on 4 vCPUs (AMD EPYC).", "ωB97X-D3(BJ) relaxations and vibrations, and single points in four functionals, in PySCF (15 atoms): 5,490 s on 8 vCPUs (AMD EPYC).", "search for a reaction's path, with the learned potential OrbMol-v2, 4 runs (20 atoms): 494 to 1,643 s each on 16 vCPUs (AMD EPYC, Intel Xeon).", "ωB97X-D3(BJ) saddle search and vibrations, and single points in four functionals, in PySCF (20 atoms): 14,253 s on 16 vCPUs (AMD EPYC).", "ωB97X-D3(BJ) relaxation of a complex, its vibrations, and single points in four functionals, in PySCF, 2 runs (20 atoms): 8,143 to 9,545 s each on 16 vCPUs (AMD EPYC, Intel Xeon)."]}